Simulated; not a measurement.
{"series": "Wet etching by F⁻, with 3 further water molecules: Si(SiH₃)–SiH₃, with H or OH on the centre", "what_changes": "the number of OH groups on the centre", "about": "These values are gathered from the members' own records, and the series may have further members that aren't given here. A pair of members is compared in the methods that have both. The methods disagree on it if two put it in opposite orders, each by more than any stated margin, and it's otherwise too close to tell if one is within that margin. Signs are counted likewise. A percentage is null where the mean size is within the margin. Agreement between methods doesn't show that they're right.", "quantities": [{"quantity": "the free-energy barrier at 25 °C, in kJ/mol, as the largest rise from the separate reactants, their complex or an intermediate", "methods_and_checks": ["Each cluster is a free molecule, whose name gives the bond that breaks after a dash, or as atoms 1 and 2 of its SMILES, and one step's rate isn't a film's etch rate. The functionals' values are def2-TZVPD single points by PySCF 2.15.1, in SMD water unless another continuum is named, on B3LYP-D4's structures, which a learned potential proposed, and with B3LYP-D4's vibrations. Any CCSD(T) is Psi4 1.11's DLPNO, with MP2's correction to the basis limit and ωB97M-V's solvation. The separate reactants are the cluster alone, and the etchant with its waters, each at 1 mol/L but for water, which is pure. Every method's barrier is along the path whose top is the lowest found by ωB97M-V, though it may start from a minimum beside that path, and every method's highest free energy is on that same path, which needn't be the lowest by the other methods. These calculations missed their check against measurements. ωB97M-V's barriers are 13 kJ/mol (17%) off on average for molecules in water, and order 49 of 53 clearly different pairs rightly, but its differences are about as far off as the measured ones are large. Against films' etch rates it's 27 kJ/mol (30%) off for Si, Ge and their compounds, and 44 (54%) too low for metals' oxides. It orders only 24 of 35 clear pairs of films rightly, and wrongly makes nitride faster than silica in dilute HF, and Ge slower than Si in H₂O₂."], "members": [{"member": "SiH₂(SiH₃)–SiH₃", "note": "Associative. Its record lists a doubt.", "ωB97M-V": 98.0, "PBE0-D3(BJ)": 107.7, "r²SCAN-D4": 103.8, "LC-ωPBE-D3(BJ)": 122.0, "CCSD(T)": 110.4, "ωB97M-V in C-PCM": 94.7}, {"member": "SiH(SiH₃)(OH)–SiH₃", "note": "Associative. Its record lists a doubt.", "ωB97M-V": 54.7, "PBE0-D3(BJ)": 62.7, "r²SCAN-D4": 56.3, "LC-ωPBE-D3(BJ)": 80.7, "CCSD(T)": 63.8, "ωB97M-V in C-PCM": 46.5}, {"member": "Si(SiH₃)(OH)₂–SiH₃", "note": "Associative.", "ωB97M-V": 42.4, "PBE0-D3(BJ)": 48.8, "r²SCAN-D4": 42.5, "LC-ωPBE-D3(BJ)": 67.0, "CCSD(T)": 50.5, "ωB97M-V in C-PCM": 36.6}], "agreement": {"margin": 4.0, "all methods": {"on_each_member's_sign": {"agree": 3, "disagree": 0}, "on_each_pair's_order": {"agree": 3, "disagree": 0}}, "PBE0-D3(BJ) against ωB97M-V": {"on_each_member's_sign": {"agree": 3, "disagree": 0}, "on_each_pair's_order": {"agree": 3, "disagree": 0}, "mean_difference": 8.03, "mean_absolute_difference_as_percent_of_the_mean_size": 12.4, "mean_absolute_difference_in_changes_between_members_as_percent_of_their_mean_size": 5.9}, "r²SCAN-D4 against ωB97M-V": {"on_each_member's_sign": {"agree": 3, "disagree": 0}, "on_each_pair's_order": {"agree": 3, "disagree": 0}, "mean_difference": 2.5, "mean_absolute_difference_as_percent_of_the_mean_size": 3.8, "mean_absolute_difference_in_changes_between_members_as_percent_of_their_mean_size": 10.3}, "LC-ωPBE-D3(BJ) against ωB97M-V": {"on_each_member's_sign": {"agree": 3, "disagree": 0}, "on_each_pair's_order": {"agree": 3, "disagree": 0}, "mean_difference": 24.9, "mean_absolute_difference_as_percent_of_the_mean_size": 38.2, "mean_absolute_difference_in_changes_between_members_as_percent_of_their_mean_size": 3.6}, "CCSD(T) against ωB97M-V": {"on_each_member's_sign": {"agree": 3, "disagree": 0}, "on_each_pair's_order": {"agree": 3, "disagree": 0}, "mean_difference": 9.87, "mean_absolute_difference_as_percent_of_the_mean_size": 15.2, "mean_absolute_difference_in_changes_between_members_as_percent_of_their_mean_size": 7.7}, "ωB97M-V in C-PCM against ωB97M-V": {"on_each_member's_sign": {"agree": 3, "disagree": 0}, "on_each_pair's_order": {"agree": 3, "disagree": 0}, "mean_difference": -5.77, "mean_absolute_difference_as_percent_of_the_mean_size": 8.9, "mean_absolute_difference_in_changes_between_members_as_percent_of_their_mean_size": 8.8}}}, {"quantity": "the path's highest free energy above the separate reactants at 25 °C, in kJ/mol", "methods_and_checks": ["Each cluster is a free molecule, whose name gives the bond that breaks after a dash, or as atoms 1 and 2 of its SMILES, and one step's rate isn't a film's etch rate. The functionals' values are def2-TZVPD single points by PySCF 2.15.1, in SMD water unless another continuum is named, on B3LYP-D4's structures, which a learned potential proposed, and with B3LYP-D4's vibrations. Any CCSD(T) is Psi4 1.11's DLPNO, with MP2's correction to the basis limit and ωB97M-V's solvation. The separate reactants are the cluster alone, and the etchant with its waters, each at 1 mol/L but for water, which is pure. Every method's barrier is along the path whose top is the lowest found by ωB97M-V, though it may start from a minimum beside that path, and every method's highest free energy is on that same path, which needn't be the lowest by the other methods. These calculations missed their check against measurements. ωB97M-V's barriers are 13 kJ/mol (17%) off on average for molecules in water, and order 49 of 53 clearly different pairs rightly, but its differences are about as far off as the measured ones are large. Against films' etch rates it's 27 kJ/mol (30%) off for Si, Ge and their compounds, and 44 (54%) too low for metals' oxides. It orders only 24 of 35 clear pairs of films rightly, and wrongly makes nitride faster than silica in dilute HF, and Ge slower than Si in H₂O₂."], "members": [{"member": "SiH₂(SiH₃)–SiH₃", "ωB97M-V": 98.0, "PBE0-D3(BJ)": 107.7, "r²SCAN-D4": 103.8, "LC-ωPBE-D3(BJ)": 122.0, "CCSD(T)": 110.4, "ωB97M-V in C-PCM": 94.7}, {"member": "SiH(SiH₃)(OH)–SiH₃", "ωB97M-V": 54.7, "PBE0-D3(BJ)": 62.7, "r²SCAN-D4": 56.3, "LC-ωPBE-D3(BJ)": 80.7, "CCSD(T)": 63.8, "ωB97M-V in C-PCM": 46.5}, {"member": "Si(SiH₃)(OH)₂–SiH₃", "ωB97M-V": 42.4, "PBE0-D3(BJ)": 48.8, "r²SCAN-D4": 42.5, "LC-ωPBE-D3(BJ)": 67.0, "CCSD(T)": 50.5, "ωB97M-V in C-PCM": 36.6}], "agreement": {"margin": 4.0, "all methods": {"on_each_member's_sign": {"agree": 3, "disagree": 0}, "on_each_pair's_order": {"agree": 3, "disagree": 0}}, "PBE0-D3(BJ) against ωB97M-V": {"on_each_member's_sign": {"agree": 3, "disagree": 0}, "on_each_pair's_order": {"agree": 3, "disagree": 0}, "mean_difference": 8.03, "mean_absolute_difference_as_percent_of_the_mean_size": 12.4, "mean_absolute_difference_in_changes_between_members_as_percent_of_their_mean_size": 5.9}, "r²SCAN-D4 against ωB97M-V": {"on_each_member's_sign": {"agree": 3, "disagree": 0}, "on_each_pair's_order": {"agree": 3, "disagree": 0}, "mean_difference": 2.5, "mean_absolute_difference_as_percent_of_the_mean_size": 3.8, "mean_absolute_difference_in_changes_between_members_as_percent_of_their_mean_size": 10.3}, "LC-ωPBE-D3(BJ) against ωB97M-V": {"on_each_member's_sign": {"agree": 3, "disagree": 0}, "on_each_pair's_order": {"agree": 3, "disagree": 0}, "mean_difference": 24.9, "mean_absolute_difference_as_percent_of_the_mean_size": 38.2, "mean_absolute_difference_in_changes_between_members_as_percent_of_their_mean_size": 3.6}, "CCSD(T) against ωB97M-V": {"on_each_member's_sign": {"agree": 3, "disagree": 0}, "on_each_pair's_order": {"agree": 3, "disagree": 0}, "mean_difference": 9.87, "mean_absolute_difference_as_percent_of_the_mean_size": 15.2, "mean_absolute_difference_in_changes_between_members_as_percent_of_their_mean_size": 7.7}, "ωB97M-V in C-PCM against ωB97M-V": {"on_each_member's_sign": {"agree": 3, "disagree": 0}, "on_each_pair's_order": {"agree": 3, "disagree": 0}, "mean_difference": -5.77, "mean_absolute_difference_as_percent_of_the_mean_size": 8.9, "mean_absolute_difference_in_changes_between_members_as_percent_of_their_mean_size": 8.8}}}]}